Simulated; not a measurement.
{"formula": "Hf2Ir3In2", "space_group": "R-3m", "property": "Bader charges", "method": {"name": "r²SCAN, with Bader's analysis of the density", "program": "our DFT code", "known_error": "In our tests on over 100 crystals, our DFT code's and VASP's mean charges of an element differed by 0.01 e in the median, and by about 0.3 e at most, in perchlorates, where our DFT code's match a calculation with all the electrons."}, "notes": ["Sites are numbered by element in the order of the structure's list, and are given only where an element's atoms differ by 0.05 e or more.", "A Bader charge is not an oxidation state: in a salt it's usually smaller, and in an alloy it also counts how the atoms share the space.", "Our own script averages the atoms' charges, and gives any maximum of the density on a bond between two like atoms of a non-metal or metalloid to those atoms.", "Electrons between the atoms, as in an electride, count as an atom's unless the density has a maximum there.", "The values leave out spin–orbit coupling."], "values": {"mean_charges_e": {"Hf": 1.8, "Ir": -1.55, "In": 0.53}, "charges_of_unlike_sites_e": {"Ir1": -1.23, "Ir2": -1.72}, "mean_basin_volumes_Å3": {"Hf": 12.8, "Ir": 22.8, "In": 18.9}}, "structure": {"cell": {"a": 4.57, "c": 21.852}, "sites": [["Hf", "6c", 0, 0, 0.3812], ["Ir", "3a", 0, 0, 0], ["Ir", "6c", 0, 0, 0.2571], ["In", "6c", 0, 0, 0.13]], "relaxed_in": "r²SCAN", "starting_structure": "a guess, made by putting other elements into another crystal's structure, and relaxing or resizing it with learned potentials"}, "ground_state": {"method": "r²SCAN", "program": "our DFT code", "energy_above_hull_meV_per_atom": 0, "magnetic_order": "none"}, "run_times": {"this_property": ["Our DFT code, r²SCAN single point with Bader charges (7 atoms, 864 k-points): 29 s on 4 vCPUs (AMD EPYC)."]}}